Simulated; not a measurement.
{"series": "Diffusion of Mg along grain boundaries of Mo (bcc)", "what_changes": "the boundary", "about": "These values are gathered from the members' own records, and the series may have further members that aren't given here. A pair of members is compared in the methods that have both. The methods disagree on it if two put it in opposite orders, each by more than any stated margin, and it's otherwise too close to tell if one is within that margin. Signs are counted likewise. A percentage is null where the mean size is within the margin. Agreement between methods doesn't show that they're right.", "quantities": [{"quantity": "activation energy in the easiest direction, in eV", "methods_and_checks": ["r²SCAN forms and saddles in the DFT code, from a learned potential's search, with the other methods as single points on those structures, scaled to their own lattices. They're at 0 K, with one defect in a small periodic cell. Each activation energy counts from the lowest state in its own cell, so a boundary that binds the mover can have a higher one than the crystal and still carry more. H, B, C, N and O were made to travel only as interstitials. This sort missed its lab check, of activation energies in metals. Differences between guests in one metal were off by 0.41 eV, or 148% of their measured size. Differences between metals' self-diffusion were off by 0.50 eV, or 54% of their measured size. Most guests' measurements are of the triple product, which includes segregation, and were compared with the route's top over the guest in the perfect crystal. The median of three of our higher-energy boundaries stood for a polycrystal. Each was taken in its easiest direction, though a real polycrystal needs the harder ones too."], "members": [{"member": "Σ3 (112)[1-10] symmetric tilt boundary", "r²SCAN": 3.8, "PBEsol": 3.66, "RPBE": 3.4}, {"member": "Σ3 (110) twist boundary", "note": "For Mg in place of Mo, with one Mo vacancy, at the boundary: in this narrow cell it can travel through its periodic image, by a closed row of displaced atoms or by leaving a part of itself behind, which is no lone defect's route. Such forms, and the hops whose proposed paths do so, were set aside. ", "r²SCAN": 3.68, "PBEsol": 3.59, "RPBE": 3.31}, {"member": "Σ5 (310)[001] symmetric tilt boundary", "note": "For Mg as an interstitial, or on a site beside an interstitial Mo atom, at the boundary: in its lowest form the two sides have sheared by 0.4 Å, which one defect couldn't do to a wide boundary, so its energy depends on the cell's coverage.", "r²SCAN": 2.76, "PBEsol": 2.64, "RPBE": 2.52}, {"member": "Σ13 (431)[-111] symmetric tilt boundary", "r²SCAN": 2.74, "PBEsol": 2.75, "RPBE": 2.53}, {"member": "Σ11 (332)[1-10] symmetric tilt boundary", "r²SCAN": 3.19, "PBEsol": 3.24, "RPBE": 3.07}, {"member": "Σ13 (510)[001] symmetric tilt boundary", "r²SCAN": 3.14, "PBEsol": 3.05, "RPBE": 2.91}, {"member": "Σ7 (321)[-111] symmetric tilt boundary", "r²SCAN": 2.46, "PBEsol": 2.49, "RPBE": 2.43}, {"member": "Σ3 (111)[1-10] symmetric tilt boundary", "r²SCAN": 2.22, "PBEsol": 2.07, "RPBE": 2.03}, {"member": "Σ11 (113)[1-10] symmetric tilt boundary", "note": "For Mg as an interstitial, or on a site beside an interstitial Mo atom, at the boundary: its highest hop along [1-10] moves 4 atoms at once, by 10.3 Å in all, in a cell only 10.0 Å wide, so its barrier may depend on that width.", "r²SCAN": 3.05, "PBEsol": 3.08, "RPBE": 2.97}, {"member": "Σ17 (530)[001] symmetric tilt boundary", "r²SCAN": 2.94, "PBEsol": 2.94, "RPBE": 2.78}, {"member": "Σ9 (114)[1-10] symmetric tilt boundary", "note": "For Mg as an interstitial, or on a site beside an interstitial Mo atom, at the boundary: its highest hop along [1-10] moves 4 atoms at once, by 8.3 Å in all, in a cell only 8.9 Å wide, so its barrier may depend on that width.", "r²SCAN": 3.03, "PBEsol": 2.97, "RPBE": 2.91}, {"member": "Σ19 (116)[1-10] symmetric tilt boundary", "note": "For Mg in place of Mo, with one Mo vacancy, at the boundary: in this narrow cell it can travel through its periodic image, by a closed row of displaced atoms or by leaving a part of itself behind, which is no lone defect's route. Such forms, and the hops whose proposed paths do so, were set aside. ", "r²SCAN": 2.03, "PBEsol": 2.07, "RPBE": 2.02}, {"member": "Σ5 (210)[001] symmetric tilt boundary", "note": "For Mg in place of Mo, with one Mo vacancy, at the boundary: in this narrow cell it can travel through its periodic image, by a closed row of displaced atoms or by leaving a part of itself behind, which is no lone defect's route. Such forms, and the hops whose proposed paths do so, were set aside. For Mg as an interstitial, or on a site beside an interstitial Mo atom, at the boundary: in this narrow cell it can travel through its periodic image, by a closed row of displaced atoms or by leaving a part of itself behind, which is no lone defect's route. Such forms, and the hops whose proposed paths do so, were set aside. ", "r²SCAN": 2.98, "PBEsol": 2.97, "RPBE": 2.87}, {"member": "Σ5 (001) twist boundary", "r²SCAN": 2.65, "PBEsol": 2.67, "RPBE": 2.5}], "agreement": {"margin": 0.05, "all methods": {"on_each_member's_sign": {"agree": 14, "disagree": 0}, "on_each_pair's_order": {"agree": 79, "disagree": 1, "too_close_to_tell": 11}}, "PBEsol against r²SCAN": {"on_each_member's_sign": {"agree": 14, "disagree": 0}, "on_each_pair's_order": {"agree": 82, "disagree": 0, "too_close_to_tell": 9}, "mean_difference": -0.0343, "mean_absolute_difference_as_percent_of_the_mean_size": 2.1, "mean_absolute_difference_in_changes_between_members_as_percent_of_their_mean_size": 14.6}, "RPBE against r²SCAN": {"on_each_member's_sign": {"agree": 14, "disagree": 0}, "on_each_pair's_order": {"agree": 80, "disagree": 1, "too_close_to_tell": 10}, "mean_difference": -0.173, "mean_absolute_difference_as_percent_of_the_mean_size": 6.0, "mean_absolute_difference_in_changes_between_members_as_percent_of_their_mean_size": 22.8}}}, {"quantity": "segregation energy of the lowest state, in eV (negative where it's bound)", "methods_and_checks": ["r²SCAN forms and saddles in the DFT code, from a learned potential's search, with the other methods as single points on those structures, scaled to their own lattices. They're at 0 K, with one defect in a small periodic cell. Each activation energy counts from the lowest state in its own cell, so a boundary that binds the mover can have a higher one than the crystal and still carry more. H, B, C, N and O were made to travel only as interstitials. This sort missed its lab check, of activation energies in metals. Differences between guests in one metal were off by 0.41 eV, or 148% of their measured size. Differences between metals' self-diffusion were off by 0.50 eV, or 54% of their measured size. Most guests' measurements are of the triple product, which includes segregation, and were compared with the route's top over the guest in the perfect crystal. The median of three of our higher-energy boundaries stood for a polycrystal. Each was taken in its easiest direction, though a real polycrystal needs the harder ones too."], "members": [{"member": "Σ3 (112)[1-10] symmetric tilt boundary", "r²SCAN": -0.02, "PBEsol": 0.02, "RPBE": 0.0}, {"member": "Σ3 (110) twist boundary", "note": "For Mg in place of Mo, with one Mo vacancy, at the boundary: in this narrow cell it can travel through its periodic image, by a closed row of displaced atoms or by leaving a part of itself behind, which is no lone defect's route. Such forms, and the hops whose proposed paths do so, were set aside. ", "r²SCAN": 0.04, "PBEsol": 0.07, "RPBE": 0.05}, {"member": "Σ5 (310)[001] symmetric tilt boundary", "note": "For Mg as an interstitial, or on a site beside an interstitial Mo atom, at the boundary: in its lowest form the two sides have sheared by 0.4 Å, which one defect couldn't do to a wide boundary, so its energy depends on the cell's coverage.", "r²SCAN": -0.23, "PBEsol": -0.19, "RPBE": -0.22}, {"member": "Σ13 (431)[-111] symmetric tilt boundary", "r²SCAN": -0.44, "PBEsol": -0.42, "RPBE": -0.44}, {"member": "Σ11 (332)[1-10] symmetric tilt boundary", "r²SCAN": -0.3, "PBEsol": -0.29, "RPBE": -0.3}, {"member": "Σ13 (510)[001] symmetric tilt boundary", "r²SCAN": -0.8, "PBEsol": -0.77, "RPBE": -0.79}, {"member": "Σ7 (321)[-111] symmetric tilt boundary", "r²SCAN": -0.5, "PBEsol": -0.48, "RPBE": -0.51}, {"member": "Σ3 (111)[1-10] symmetric tilt boundary", "r²SCAN": -0.63, "PBEsol": -0.5, "RPBE": -0.56}, {"member": "Σ11 (113)[1-10] symmetric tilt boundary", "note": "For Mg as an interstitial, or on a site beside an interstitial Mo atom, at the boundary: its highest hop along [1-10] moves 4 atoms at once, by 10.3 Å in all, in a cell only 10.0 Å wide, so its barrier may depend on that width.", "r²SCAN": -1.16, "PBEsol": -1.1, "RPBE": -1.11}, {"member": "Σ17 (530)[001] symmetric tilt boundary", "r²SCAN": -0.36, "PBEsol": -0.31, "RPBE": -0.34}, {"member": "Σ9 (114)[1-10] symmetric tilt boundary", "note": "For Mg as an interstitial, or on a site beside an interstitial Mo atom, at the boundary: its highest hop along [1-10] moves 4 atoms at once, by 8.3 Å in all, in a cell only 8.9 Å wide, so its barrier may depend on that width.", "r²SCAN": -1.1, "PBEsol": -1.07, "RPBE": -1.07}, {"member": "Σ19 (116)[1-10] symmetric tilt boundary", "note": "For Mg in place of Mo, with one Mo vacancy, at the boundary: in this narrow cell it can travel through its periodic image, by a closed row of displaced atoms or by leaving a part of itself behind, which is no lone defect's route. Such forms, and the hops whose proposed paths do so, were set aside. ", "r²SCAN": -0.98, "PBEsol": -0.96, "RPBE": -0.94}, {"member": "Σ5 (210)[001] symmetric tilt boundary", "note": "For Mg in place of Mo, with one Mo vacancy, at the boundary: in this narrow cell it can travel through its periodic image, by a closed row of displaced atoms or by leaving a part of itself behind, which is no lone defect's route. Such forms, and the hops whose proposed paths do so, were set aside. For Mg as an interstitial, or on a site beside an interstitial Mo atom, at the boundary: in this narrow cell it can travel through its periodic image, by a closed row of displaced atoms or by leaving a part of itself behind, which is no lone defect's route. Such forms, and the hops whose proposed paths do so, were set aside. ", "r²SCAN": -0.64, "PBEsol": -0.53, "RPBE": -0.59}, {"member": "Σ5 (001) twist boundary", "r²SCAN": -0.33, "PBEsol": -0.26, "RPBE": -0.3}], "agreement": {"margin": 0.05, "all methods": {"on_each_member's_sign": {"agree": 12, "disagree": 0, "too_close_to_tell": 2}, "on_each_pair's_order": {"agree": 83, "disagree": 0, "too_close_to_tell": 8}}, "PBEsol against r²SCAN": {"on_each_member's_sign": {"agree": 12, "disagree": 0, "too_close_to_tell": 2}, "on_each_pair's_order": {"agree": 83, "disagree": 0, "too_close_to_tell": 8}, "mean_difference": 0.0471, "mean_absolute_difference_as_percent_of_the_mean_size": 8.8, "mean_absolute_difference_in_changes_between_members_as_percent_of_their_mean_size": 8.5}, "RPBE against r²SCAN": {"on_each_member's_sign": {"agree": 12, "disagree": 0, "too_close_to_tell": 2}, "on_each_pair's_order": {"agree": 84, "disagree": 0, "too_close_to_tell": 7}, "mean_difference": 0.0236, "mean_absolute_difference_as_percent_of_the_mean_size": 4.6, "mean_absolute_difference_in_changes_between_members_as_percent_of_their_mean_size": 6.0}}}, {"quantity": "activation energy in the easiest direction less the perfect crystal's, in eV", "methods_and_checks": ["r²SCAN forms and saddles in the DFT code, from a learned potential's search, with the other methods as single points on those structures, scaled to their own lattices. They're at 0 K, with one defect in a small periodic cell. Each activation energy counts from the lowest state in its own cell, so a boundary that binds the mover can have a higher one than the crystal and still carry more. H, B, C, N and O were made to travel only as interstitials. This sort missed its lab check, of activation energies in metals. Differences between guests in one metal were off by 0.41 eV, or 148% of their measured size. Differences between metals' self-diffusion were off by 0.50 eV, or 54% of their measured size. Most guests' measurements are of the triple product, which includes segregation, and were compared with the route's top over the guest in the perfect crystal. The median of three of our higher-energy boundaries stood for a polycrystal. Each was taken in its easiest direction, though a real polycrystal needs the harder ones too."], "members": [{"member": "Σ3 (112)[1-10] symmetric tilt boundary", "r²SCAN": -0.52, "PBEsol": -0.49, "RPBE": -0.46}, {"member": "Σ3 (110) twist boundary", "note": "For Mg in place of Mo, with one Mo vacancy, at the boundary: in this narrow cell it can travel through its periodic image, by a closed row of displaced atoms or by leaving a part of itself behind, which is no lone defect's route. Such forms, and the hops whose proposed paths do so, were set aside. ", "r²SCAN": -0.63, "PBEsol": -0.56, "RPBE": -0.55}, {"member": "Σ5 (310)[001] symmetric tilt boundary", "note": "For Mg as an interstitial, or on a site beside an interstitial Mo atom, at the boundary: in its lowest form the two sides have sheared by 0.4 Å, which one defect couldn't do to a wide boundary, so its energy depends on the cell's coverage.", "r²SCAN": -1.55, "PBEsol": -1.51, "RPBE": -1.34}, {"member": "Σ13 (431)[-111] symmetric tilt boundary", "r²SCAN": -1.57, "PBEsol": -1.4, "RPBE": -1.33}, {"member": "Σ11 (332)[1-10] symmetric tilt boundary", "r²SCAN": -1.13, "PBEsol": -0.9, "RPBE": -0.79}, {"member": "Σ13 (510)[001] symmetric tilt boundary", "r²SCAN": -1.18, "PBEsol": -1.1, "RPBE": -0.95}, {"member": "Σ7 (321)[-111] symmetric tilt boundary", "r²SCAN": -1.86, "PBEsol": -1.65, "RPBE": -1.44}, {"member": "Σ3 (111)[1-10] symmetric tilt boundary", "r²SCAN": -2.1, "PBEsol": -2.08, "RPBE": -1.83}, {"member": "Σ11 (113)[1-10] symmetric tilt boundary", "note": "For Mg as an interstitial, or on a site beside an interstitial Mo atom, at the boundary: its highest hop along [1-10] moves 4 atoms at once, by 10.3 Å in all, in a cell only 10.0 Å wide, so its barrier may depend on that width.", "r²SCAN": -1.26, "PBEsol": -1.07, "RPBE": -0.89}, {"member": "Σ17 (530)[001] symmetric tilt boundary", "r²SCAN": -1.37, "PBEsol": -1.21, "RPBE": -1.08}, {"member": "Σ9 (114)[1-10] symmetric tilt boundary", "note": "For Mg as an interstitial, or on a site beside an interstitial Mo atom, at the boundary: its highest hop along [1-10] moves 4 atoms at once, by 8.3 Å in all, in a cell only 8.9 Å wide, so its barrier may depend on that width.", "r²SCAN": -1.28, "PBEsol": -1.17, "RPBE": -0.95}, {"member": "Σ19 (116)[1-10] symmetric tilt boundary", "note": "For Mg in place of Mo, with one Mo vacancy, at the boundary: in this narrow cell it can travel through its periodic image, by a closed row of displaced atoms or by leaving a part of itself behind, which is no lone defect's route. Such forms, and the hops whose proposed paths do so, were set aside. ", "r²SCAN": -2.28, "PBEsol": -2.08, "RPBE": -1.84}, {"member": "Σ5 (210)[001] symmetric tilt boundary", "note": "For Mg in place of Mo, with one Mo vacancy, at the boundary: in this narrow cell it can travel through its periodic image, by a closed row of displaced atoms or by leaving a part of itself behind, which is no lone defect's route. Such forms, and the hops whose proposed paths do so, were set aside. For Mg as an interstitial, or on a site beside an interstitial Mo atom, at the boundary: in this narrow cell it can travel through its periodic image, by a closed row of displaced atoms or by leaving a part of itself behind, which is no lone defect's route. Such forms, and the hops whose proposed paths do so, were set aside. ", "r²SCAN": -1.33, "PBEsol": -1.18, "RPBE": -0.99}, {"member": "Σ5 (001) twist boundary", "r²SCAN": -1.67, "PBEsol": -1.47, "RPBE": -1.36}], "agreement": {"margin": 0.05, "all methods": {"on_each_member's_sign": {"agree": 14, "disagree": 0}, "on_each_pair's_order": {"agree": 79, "disagree": 1, "too_close_to_tell": 11}}, "PBEsol against r²SCAN": {"on_each_member's_sign": {"agree": 14, "disagree": 0}, "on_each_pair's_order": {"agree": 82, "disagree": 0, "too_close_to_tell": 9}, "mean_difference": 0.133, "mean_absolute_difference_as_percent_of_the_mean_size": 9.4, "mean_absolute_difference_in_changes_between_members_as_percent_of_their_mean_size": 15.2}, "RPBE against r²SCAN": {"on_each_member's_sign": {"agree": 14, "disagree": 0}, "on_each_pair's_order": {"agree": 80, "disagree": 1, "too_close_to_tell": 10}, "mean_difference": 0.281, "mean_absolute_difference_as_percent_of_the_mean_size": 19.9, "mean_absolute_difference_in_changes_between_members_as_percent_of_their_mean_size": 22.5}}}, {"quantity": "activation energy of that mover's dilute flux in the easiest direction less the perfect crystal's, in eV (with the segregation energy counted)", "methods_and_checks": ["r²SCAN forms and saddles in the DFT code, from a learned potential's search, with the other methods as single points on those structures, scaled to their own lattices. They're at 0 K, with one defect in a small periodic cell. Each activation energy counts from the lowest state in its own cell, so a boundary that binds the mover can have a higher one than the crystal and still carry more. H, B, C, N and O were made to travel only as interstitials. This sort missed its lab check, of activation energies in metals. Differences between guests in one metal were off by 0.41 eV, or 148% of their measured size. Differences between metals' self-diffusion were off by 0.50 eV, or 54% of their measured size. Most guests' measurements are of the triple product, which includes segregation, and were compared with the route's top over the guest in the perfect crystal. The median of three of our higher-energy boundaries stood for a polycrystal. Each was taken in its easiest direction, though a real polycrystal needs the harder ones too."], "members": [{"member": "Σ3 (112)[1-10] symmetric tilt boundary", "r²SCAN": -0.54, "PBEsol": -0.47, "RPBE": -0.47}, {"member": "Σ3 (110) twist boundary", "note": "For Mg in place of Mo, with one Mo vacancy, at the boundary: in this narrow cell it can travel through its periodic image, by a closed row of displaced atoms or by leaving a part of itself behind, which is no lone defect's route. Such forms, and the hops whose proposed paths do so, were set aside. ", "r²SCAN": -0.6, "PBEsol": -0.49, "RPBE": -0.5}, {"member": "Σ5 (310)[001] symmetric tilt boundary", "note": "For Mg as an interstitial, or on a site beside an interstitial Mo atom, at the boundary: in its lowest form the two sides have sheared by 0.4 Å, which one defect couldn't do to a wide boundary, so its energy depends on the cell's coverage.", "r²SCAN": -1.79, "PBEsol": -1.7, "RPBE": -1.56}, {"member": "Σ13 (431)[-111] symmetric tilt boundary", "r²SCAN": -2.01, "PBEsol": -1.82, "RPBE": -1.77}, {"member": "Σ11 (332)[1-10] symmetric tilt boundary", "r²SCAN": -1.42, "PBEsol": -1.19, "RPBE": -1.09}, {"member": "Σ13 (510)[001] symmetric tilt boundary", "r²SCAN": -1.98, "PBEsol": -1.87, "RPBE": -1.74}, {"member": "Σ7 (321)[-111] symmetric tilt boundary", "r²SCAN": -2.36, "PBEsol": -2.14, "RPBE": -1.94}, {"member": "Σ3 (111)[1-10] symmetric tilt boundary", "r²SCAN": -2.73, "PBEsol": -2.58, "RPBE": -2.4}, {"member": "Σ11 (113)[1-10] symmetric tilt boundary", "note": "For Mg as an interstitial, or on a site beside an interstitial Mo atom, at the boundary: its highest hop along [1-10] moves 4 atoms at once, by 10.3 Å in all, in a cell only 10.0 Å wide, so its barrier may depend on that width.", "r²SCAN": -2.42, "PBEsol": -2.17, "RPBE": -2.0}, {"member": "Σ17 (530)[001] symmetric tilt boundary", "r²SCAN": -1.73, "PBEsol": -1.52, "RPBE": -1.42}, {"member": "Σ9 (114)[1-10] symmetric tilt boundary", "note": "For Mg as an interstitial, or on a site beside an interstitial Mo atom, at the boundary: its highest hop along [1-10] moves 4 atoms at once, by 8.3 Å in all, in a cell only 8.9 Å wide, so its barrier may depend on that width.", "r²SCAN": -2.38, "PBEsol": -2.24, "RPBE": -2.02}, {"member": "Σ19 (116)[1-10] symmetric tilt boundary", "note": "For Mg in place of Mo, with one Mo vacancy, at the boundary: in this narrow cell it can travel through its periodic image, by a closed row of displaced atoms or by leaving a part of itself behind, which is no lone defect's route. Such forms, and the hops whose proposed paths do so, were set aside. ", "r²SCAN": -3.27, "PBEsol": -3.04, "RPBE": -2.78}, {"member": "Σ5 (210)[001] symmetric tilt boundary", "note": "For Mg in place of Mo, with one Mo vacancy, at the boundary: in this narrow cell it can travel through its periodic image, by a closed row of displaced atoms or by leaving a part of itself behind, which is no lone defect's route. Such forms, and the hops whose proposed paths do so, were set aside. For Mg as an interstitial, or on a site beside an interstitial Mo atom, at the boundary: in this narrow cell it can travel through its periodic image, by a closed row of displaced atoms or by leaving a part of itself behind, which is no lone defect's route. Such forms, and the hops whose proposed paths do so, were set aside. ", "r²SCAN": -1.97, "PBEsol": -1.7, "RPBE": -1.58}, {"member": "Σ5 (001) twist boundary", "r²SCAN": -2.0, "PBEsol": -1.74, "RPBE": -1.67}], "agreement": {"margin": 0.05, "all methods": {"on_each_member's_sign": {"agree": 14, "disagree": 0}, "on_each_pair's_order": {"agree": 79, "disagree": 0, "too_close_to_tell": 12}}, "PBEsol against r²SCAN": {"on_each_member's_sign": {"agree": 14, "disagree": 0}, "on_each_pair's_order": {"agree": 79, "disagree": 0, "too_close_to_tell": 12}, "mean_difference": 0.181, "mean_absolute_difference_as_percent_of_the_mean_size": 9.3, "mean_absolute_difference_in_changes_between_members_as_percent_of_their_mean_size": 9.6}, "RPBE against r²SCAN": {"on_each_member's_sign": {"agree": 14, "disagree": 0}, "on_each_pair's_order": {"agree": 81, "disagree": 0, "too_close_to_tell": 10}, "mean_difference": 0.304, "mean_absolute_difference_as_percent_of_the_mean_size": 15.7, "mean_absolute_difference_in_changes_between_members_as_percent_of_their_mean_size": 16.4}}}]}